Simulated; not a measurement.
{"formula": "La5Al3", "space_group": "I4/mcm", "property": "a calculation that gave no result", "of": {"calculation": "magnetocrystalline anisotropy", "settings": {"functional": "r2SCAN", "self-consistent": false}}, "method": {"name": "magnetocrystalline anisotropy, for the crystal as relaxed in r²SCAN", "program": "dft"}, "caution": "The crystal's structure or ground state is in some doubt; see the notes after the results.", "structure": {"cell": {"a": 12.77, "c": 5.974}, "sites": [["La", "4b", 0, 0.5, 0.25], ["La", "16k", 0.0869, 0.2202, 0], ["Al", "4a", 0, 0, 0.25], ["Al", "8h", 0.16, 0.66, 0]], "relaxed_in": "r²SCAN", "starting_structure": "a guess, made by putting other elements into another crystal's structure, and relaxing or resizing it with learned potentials"}, "ground_state": {"method": "r²SCAN", "program": "dft", "energy_above_hull_meV_per_atom": 43, "magnetic_order": "ferromagnetic", "kind_of_order_is_decided_in_this_method": false}, "notes_on_the_results": {"notes": ["The anisotropy is not settled, since the spins' response to spin–orbit coupling could not be solved.", "The remaining notes are on the crystal's structure and ground state.", "The magnetic order is undecided, since a rougher run with opposed spins, which are slight within the atomic spheres, ended near or below parallel spins and wasn't followed up. DFT often gives a metal weak moments that the real one lacks, so this one's may not be real."]}, "run_times": {"this_calculation": ["r²SCAN single point with force-theorem magnetic anisotropy, stopped by an error (16 atoms, 81 k-points, spin-polarised): 79 s on 16 vCPUs (AMD EPYC)."]}}